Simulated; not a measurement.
{"material": "P-62m NaO(10-10) on F-43m GaSb(110)", "family": "junctions of semiconductors and insulators", "design": {"substrate": "GaSb", "film": "NaO", "fit": 1}, "method": "One abrupt interface between two stoichiometric slabs in vacuum, at 0 K, with the film strained to the substrate. Indices are on the axes of each space group's standard setting. Each crystal was relaxed beforehand in r²SCAN+rVV10 in VASP. The learned potential PET-MAD ranked its faces and endings, and with D3 chose the arrangement, and but for magnetic metals and some other magnets set the film's thinning and inner displacements and each slab's far face, which DFT holds as they are. r²SCAN+rVV10 in our DFT code (PAW, 480 eV, dipole correction) relaxed up to 6 Å on each side of the interface, and the same atoms of each slab alone, for up to three pairs of endings. The values are those of the pair with the highest work of separation less the cost of its two cuts, which is the potential's less what the bare slabs gain in DFT. Band edges are those of the unstrained bulk crystals in HSE06, plus any spin–orbit shift from r²SCAN in VASP, lined up by the atoms' potentials in each slab's middle, and followed to the interface along any field there.", "check_against_measurements": {"summary": "The valence offsets were compared with published measurements on 103 pairs, whatever face was measured, and the conduction offsets on 40, many of them derived from measured gaps. They were 0.91 and 0.93 eV off (root mean square). Half of the valence offsets were within 0.38 eV, but 19 missed by over 1 eV, and the worst by 3.9 eV. Sorted afterwards, those with a face that is said to be made neutral by a partly filled plane, or with a warning of a field, did no better than predicting no change, and those with a gap of over 6 eV were about 1.2 eV off. The work and the dipole are unchecked. About a fifth of the library was added after this comparison: most of its magnets, ordered alloys and semimetals, every crystal of over 24 atoms, and those with Pr, Nd or a noble gas.", "properties": {"valence offset": {"bar": "missed, with a mean error in a change of 0.92 eV, against a bar of 0.35 and 1.76 for predicting no change", "least_change_taken_as_resolved": "0.95 eV"}, "conduction offset": {"bar": "missed, with a mean error in a change of 0.70 eV, against a bar of 0.35 and 1.42 for predicting no change", "least_change_taken_as_resolved": "0.95 eV"}}}, "known_limit": "Our DFT code often warns that a k-mesh, which is shifted off Γ, lacks the crystal's symmetry. For 107 bulk crystals with that warning, the HSE06 gaps were within 0.1 eV of VASP's. Its effect on the slabs is untested.", "warnings": ["Nothing tests how far the two crystals would react in time, or whether this interface could be grown. Other faces, endings or oxygen contents can give very different values."], "caution": "Some of these results are doubtful; see the notes after them.", "substrate": {"formula": "GaSb", "space_group": "F-43m", "lattice_lengths_A": [6.11, 6.11, 6.11], "face": "(110)", "cells_in_the_ending": 1, "outer_planes_before_relaxing": "GaSb, GaSb at 2.2 Å", "on_the_relaxed_bare_face": "each element's outermost atom lies at a depth of 0.0 Å for Sb and 0.8 Å for Ga", "hse06_gap_eV": 0.61, "r2scan_rvv10_gap_without_spin_orbit_coupling_eV": 0.49, "spin_orbit_coupling_included": true, "bare_ionisation_energy_eV": 4.57, "bare_electron_affinity_eV": 3.95}, "film": {"formula": "NaO", "space_group": "P-62m", "lattice_lengths_A": [6.106, 6.106, 4.4], "face": "(10-10)", "cells_in_the_ending": 1, "outer_planes_before_relaxing": "NaO₂, Na at 0.3 Å, Na₂O₂ at 1.9 Å", "on_the_relaxed_bare_face": "each element's outermost atom lies at a depth of 0.0 Å for Na and 0.2 Å for O", "note": "The lattice lengths are the unstrained crystal's, and the bare levels the strained film's.", "hse06_gap_eV": 3.98, "r2scan_rvv10_gap_without_spin_orbit_coupling_eV": 2.45, "spin_orbit_coupling_included": false, "bare_ionisation_energy_eV": 4.09, "bare_electron_affinity_eV": 0.11}, "fit": "1 cell of NaO(10-10) on 1 of GaSb(110), with [0001] along [1-10], in 26.4 Å² and 70 atoms; the film is strained by +0.1% and −1.8% in the plane and +0.6% along its normal", "values": {"valence_offset_eV": -2.51, "conduction_offset_eV": 0.85, "work_of_separation_J_per_m2": 1.28, "shortest_distance_across_A": 1.95, "interface_dipole_eV": -2.99, "alignment": "straddling (type I), with the lower conduction edge in GaSb and the higher valence edge in GaSb"}, "standard_errors": {}, "definitions": {"valence_offset_eV": "The film's valence edge less the substrate's.", "conduction_offset_eV": "The film's conduction edge less the substrate's.", "work_of_separation_J_per_m2": "The energy to part the interface into two relaxed slabs, with the film still strained.", "shortest_distance_across_A": "The shortest distance between an atom of the substrate and one of the film.", "interface_dipole_eV": "How far joining raises the film's levels against the substrate's, from where a common vacuum level puts them."}, "search": ["the learned potential PET-MAD, with D3's dispersion, relaxed 32 placings, and has a work of separation of 1.34 J/m² for this one", "GaSb ends, before relaxing and in one cell of its face, in GaSb, GaSb at 2.2 Å", "NaO ends, before relaxing and in one cell of its face, in NaO₂, Na at 0.3 Å, Na₂O₂ at 1.9 Å"], "other_endings": [], "bonding": "shortest distance across 1.95 Å (O–Ga, the film's atom first); contacts within 1.17 times their covalent radii and 0.7 Å of both atoms' shortest: O–Ga 3.8 per nm² at 1.95 Å, Na–Sb 11.4 per nm² at 3.12–3.35 Å", "structure": {"cell_A": [[4.32, 0.0, 0.0], [0.0, 6.11, 0.0], [0.0, 0.0, 57.6]], "symbols": "Ga Sb Ga Sb Ga Sb Ga Sb Ga Sb Ga Sb Ga Sb Ga Sb Ga Sb Ga Sb Ga Sb Na O O Na Na Na O O Na O O Na Na O O Na Na Na O O Na O O Na Na O O Na Na Na O O Na O O Na Na O O Na Na Na O O Na O O Na", "substrate_atoms": 22, "positions_from_the_learned_potential_A": [[4.31, 0.46, 7.73], [2.15, 1.74, 6.95], [2.16, 3.03, 9.28], [0.0, 4.57, 9.41], [0.0, 0.01, 11.55], [2.16, 1.55, 11.52], [2.16, 3.05, 13.7], [0.0, 4.58, 13.7], [0.0, 0.0, 15.86], [2.16, 1.53, 15.86], [2.16, 3.05, 18.02], [0.0, 4.58, 18.02], [0.0, 0.0, 20.18], [2.16, 1.53, 20.18], [2.16, 3.05, 22.34], [0.0, 4.58, 22.34], [4.32, 6.11, 24.51], [2.16, 1.53, 24.49], [2.16, 3.02, 26.68], [4.32, 4.56, 26.64], [4.32, 0.12, 28.69], [2.16, 1.65, 28.9], [2.05, 1.42, 50.65], [3.45, 3.06, 50.44], [0.64, 3.05, 50.45], [4.21, 5.09, 50.43], [4.21, 1.87, 48.72], [2.05, 3.91, 48.8], [2.81, 0.04, 48.89], [1.29, 0.04, 48.88], [4.21, 5.21, 47.2], [3.44, 3.09, 46.99], [0.65, 3.09, 46.99], [2.05, 1.14, 46.85], [2.05, 4.19, 45.41], [3.44, 0.02, 45.25], [0.66, 0.02, 45.25], [4.21, 2.16, 45.08], [4.21, 4.92, 43.47], [2.05, 0.86, 43.47], [2.81, 3.08, 43.47], [1.29, 3.08, 43.47], [4.21, 2.16, 41.87], [3.44, 0.02, 41.7], [0.66, 0.02, 41.7], [2.05, 4.19, 41.53], [2.05, 1.14, 40.1], [3.44, 3.08, 39.93], [0.66, 3.08, 39.93], [4.21, 5.21, 39.76], [4.21, 1.87, 38.16], [2.05, 3.91, 38.16], [2.81, 0.02, 38.16], [1.29, 0.03, 38.16], [4.21, 5.21, 36.55], [3.44, 3.08, 36.38], [0.66, 3.08, 36.38], [2.05, 1.13, 36.22], [2.06, 4.17, 34.8], [3.45, 0.02, 34.6], [0.66, 0.02, 34.63], [4.22, 2.14, 34.44], [4.25, 4.79, 33.0], [2.07, 0.88, 32.82], [2.84, 3.09, 32.75], [1.33, 3.05, 32.83], [4.3, 2.29, 31.11], [4.31, 5.16, 30.32], [0.39, 0.04, 31.38], [2.11, 4.46, 30.8]], "relaxed_positions_A": [[4.31, 0.46, 7.73], [2.15, 1.74, 6.95], [2.16, 3.03, 9.28], [0.0, 4.57, 9.41], [0.0, 0.01, 11.55], [2.16, 1.55, 11.52], [2.16, 3.05, 13.7], [0.0, 4.58, 13.7], [0.0, 0.0, 15.86], [2.16, 1.53, 15.86], [2.16, 3.05, 18.02], [0.0, 4.58, 18.02], [0.0, 0.0, 20.18], [2.16, 1.53, 20.18], [2.16, 3.05, 22.34], [0.0, 4.58, 22.34], [4.32, 6.11, 24.5], [2.16, 1.52, 24.49], [2.16, 3.03, 26.66], [4.32, 4.56, 26.66], [4.32, 0.13, 28.7], [2.16, 1.68, 28.91], [2.06, 1.4, 50.68], [3.47, 3.03, 50.47], [0.65, 3.03, 50.48], [4.22, 5.07, 50.46], [4.22, 1.84, 48.75], [2.06, 3.89, 48.82], [2.82, 0.01, 48.91], [1.3, 0.02, 48.91], [4.22, 5.19, 47.23], [3.46, 3.07, 47.01], [0.67, 3.06, 47.02], [2.06, 1.12, 46.88], [2.06, 4.17, 45.44], [3.45, -0.0, 45.27], [0.67, -0.0, 45.27], [4.22, 2.14, 45.1], [4.22, 4.9, 43.5], [2.06, 0.83, 43.5], [2.82, 3.06, 43.5], [1.3, 3.06, 43.5], [4.22, 2.13, 41.9], [3.45, -0.0, 41.72], [0.67, -0.0, 41.73], [2.06, 4.17, 41.56], [2.06, 1.11, 40.12], [3.45, 3.05, 39.95], [0.67, 3.05, 39.95], [4.22, 5.19, 39.78], [4.22, 1.85, 38.18], [2.06, 3.89, 38.18], [2.82, 0.0, 38.18], [1.3, 0.0, 38.18], [4.22, 5.19, 36.58], [3.45, 3.05, 36.41], [0.67, 3.05, 36.41], [2.06, 1.11, 36.24], [2.07, 4.16, 34.81], [3.46, 0.0, 34.63], [0.67, 0.0, 34.66], [4.23, 2.12, 34.43], [4.26, 4.78, 33.0], [2.1, 0.87, 32.76], [2.84, 3.1, 32.79], [1.33, 3.05, 32.85], [4.3, 2.35, 31.09], [4.31, 5.19, 30.35], [0.3, 0.09, 31.42], [2.12, 4.49, 30.73]], "largest_force_eV_per_A": 0.022}, "notes_on_the_results": {"warnings": ["The joined cell has rearranged, moving an atom of O in NaO by 1.5 Å, and another search could end elsewhere.", "Alone, the slab of NaO has rearranged, moving an atom of Na by 1.6 Å. Its bare levels are that slab's, and the work is measured against it."]}, "run_times": ["structure search with the learned potential PET-MAD and D3 (70 atoms): 167 s on 16 vCPUs (AMD EPYC).", "r²SCAN+rVV10 potentials and edges of a bulk crystal in our DFT code, 2 runs (2 to 12 atoms): 4 to 7 s each on 16 vCPUs (AMD EPYC).", "HSE06 band edges of a bulk crystal in our DFT code, 2 runs (2 to 12 atoms): 8 s each on 16 vCPUs (AMD EPYC).", "r²SCAN+rVV10 relaxation of a slab in our DFT code, 3 runs (22 to 70 atoms): 77 to 291 s each on 16 vCPUs (Intel Xeon).", "r²SCAN+rVV10 single point of a slab in our DFT code, 3 runs (22 to 70 atoms): 32 to 167 s each on 16 vCPUs (Intel Xeon)."]}